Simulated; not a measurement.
{"material": "Pnnm Pd₂B(110) on P2₁/m V₂O₅(001)", "family": "metals on semiconductors and insulators", "design": {"substrate": "V2O5", "film": "Pd2B", "fit": 1}, "method": "One abrupt interface between two stoichiometric slabs in vacuum, at 0 K, with the film strained to the substrate. Indices are on the axes of each space group's standard setting. Each crystal was relaxed beforehand in r²SCAN+rVV10 in VASP. The learned potential PET-MAD ranked its faces and endings, and with D3 chose the arrangement, and but for magnetic metals and some other magnets set the film's thinning and inner displacements and each slab's far face, which DFT holds as they are. r²SCAN+rVV10 in our DFT code (PAW, 480 eV, dipole correction) relaxed up to 6 Å on each side of the interface, and the same atoms of each slab alone, for up to three pairs of endings. The values are those of the pair with the highest work of separation less the cost of its two cuts, which is the potential's less what the bare slabs gain in DFT. Band edges are those of the unstrained bulk crystals in HSE06, plus any spin–orbit shift from r²SCAN in VASP, lined up by the atoms' potentials in each slab's middle, and followed to the interface along any field there.", "check_against_measurements": {"summary": "The barriers were compared with published measurements on 249 pairs, whatever face was measured and with a pair's two barriers related by its measured gap, and were 0.45 eV off for electrons and 0.53 for holes (root mean square), with the largest misses on wide gaps. Their differences between two substrates under one metal beat predicting none, though for electrons only narrowly without the gaps of over 5 eV, but those between two metals on one substrate didn't: they were 0.44 eV off against 0.38, though 70% of those measured at 0.2 eV or more had the right sign. The works were compared with those of 62 pairs, mostly from liquid drops on ceramics or glass and then raised by 28% (the median by which the solid metals' calculated surface energies exceed their liquids' measured surface tensions), and were 0.76 J/m² too high on average, most of all on nitrides, SiC and diamond, and their differences were worse than predicting none (1.04 against 0.54 J/m²). The dipole is unchecked. Where two metals' barriers were calculated to differ by 0.65 eV or more, the measured difference was typically a third of that, so a ranking of metals is the calculation's, and may not hold in real contacts. The 25 electron barriers that were calculated at 0.6 eV or less, with 1.5 eV or more for holes, were 0.5 eV too low on average. About a fifth of the library was added after this comparison: most of its magnets, ordered alloys and semimetals, every crystal of over 24 atoms, and those with Pr, Nd or a noble gas. Eleven electron barriers with those metals, seven of them Cr's, were then 0.77 eV off, or 0.43 without Cr on BN, which was 2.2 eV too low. Three more were stopped unfinished.", "properties": {"electron barrier": {"bar": "missed, with an error in a change of substrate of 0.63 eV, against a bar of 0.40 and 1.31 for predicting no change", "least_change_taken_as_resolved": "0.65 eV"}, "hole barrier": {"bar": "missed, with an error in a change of substrate of 0.80 eV, against a bar of 0.40 and 1.71 for predicting no change", "least_change_taken_as_resolved": "0.8 eV"}}, "failed": {"a barrier's change between two metals on one substrate": "an error of 0.44 eV, against a bar of 0.40 and 0.38 for predicting no change", "work of separation": "an error in a change of 1.04 J/m², against a bar of 0.45 and 0.54 for predicting no change"}}, "known_limit": "Against measurements of liquid metals on crystals with a gap, this method's works of separation did worse than predicting no change. They are those of ideal, clean faces, and can be many times the measured ones, above all on diamond, SiC and nitrides.", "warnings": ["Nothing tests how far the two crystals would react in time, or whether this interface could be grown. Other faces, endings or oxygen contents can give very different values."], "caution": "Some of these results are doubtful; see the notes after them.", "substrate": {"formula": "V2O5", "space_group": "P2_1/m", "lattice_lengths_A": [6.248, 3.549, 6.996], "face": "(001)", "cells_in_the_ending": 1, "outer_planes_before_relaxing": "O, VO at 1.5 Å, O₂ at 2.2 Å, V at 2.8 Å", "on_the_relaxed_bare_face": "each element's outermost atom lies at a depth of 0.0 Å for O and 1.5 Å for V", "hse06_gap_eV": 2.83, "r2scan_rvv10_gap_without_spin_orbit_coupling_eV": 1.75, "spin_orbit_coupling_included": false, "bare_ionisation_energy_eV": 9.77, "bare_electron_affinity_eV": 6.94}, "film": {"formula": "Pd2B", "space_group": "Pnnm", "lattice_lengths_A": [4.702, 5.133, 3.137], "face": "(110)", "cells_in_the_ending": 1, "outer_planes_before_relaxing": "Pd, Pd at 1.1 Å, B₂ at 1.4 Å, Pd at 1.7 Å", "on_the_relaxed_bare_face": "each element's outermost atom lies at a depth of 0.0 Å for Pd and 1.2 Å for B", "note": "The lattice lengths are the unstrained crystal's, and the bare levels the strained film's.", "bare_work_function_eV": 4.39}, "fit": "2 cells of Pd₂B(110) on 2 of V₂O₅(001), with [001] along [100], in 44.4 Å² and 132 atoms; the film is strained by +2.0% and −0.4% in the plane and −0.3% along its normal", "values": {"electron_barrier_eV": 0.35, "hole_barrier_eV": 2.48, "work_of_separation_J_per_m2": 0.94, "shortest_distance_across_A": 2.17, "interface_dipole_eV": -2.9}, "standard_errors": {"electron_barrier_eV": 0.2, "hole_barrier_eV": 0.2, "interface_dipole_eV": 0.2}, "definitions": {"electron_barrier_eV": "The substrate's conduction edge less the Fermi level.", "hole_barrier_eV": "The Fermi level less the substrate's valence edge.", "work_of_separation_J_per_m2": "The energy to part the interface into two relaxed slabs, with the film still strained.", "shortest_distance_across_A": "The shortest distance between an atom of the substrate and one of the film.", "interface_dipole_eV": "How far joining raises the film's levels against the substrate's, from where a common vacuum level puts them.", "standard_errors": "Rough allowances for tied endings, a field in a slab, charge in r²SCAN's bands or a semimetal's gap on the k-mesh. They aren't statistical, and leave out the method's own error."}, "search": ["the learned potential PET-MAD, with D3's dispersion, relaxed 32 placings, and has a work of separation of 1.04 J/m² for this one", "V₂O₅ ends, before relaxing and in one cell of its face, in O, VO at 1.5 Å, O₂ at 2.2 Å, V at 2.8 Å", "Pd₂B ends, before relaxing and in one cell of its face, in Pd, Pd at 1.1 Å, B₂ at 1.4 Å, Pd at 1.7 Å"], "other_endings": [], "bonding": "shortest distance across 2.17 Å (Pd–O, the film's atom first); contacts within 1.17 times their covalent radii and 0.7 Å of both atoms' shortest: Pd–O 6.8 per nm² at 2.17–2.30 Å", "structure": {"cell_A": [[0.0, 6.248, 0.0], [-7.098, 0.0, 0.0], [0.0, 0.0, 50.4]], "symbols": "O O V O O V O O V O O V O O O O V O O V O O V O O V O O O O V O O V O O V O O V O O O O V O O V O O V O O V O O O O V O O V O O V O O V O O O O V O O V O O V O O V O O Pd Pd B B Pd Pd Pd Pd B B Pd Pd Pd Pd B B Pd Pd Pd Pd B B Pd Pd Pd Pd B B Pd Pd Pd Pd B B Pd Pd Pd Pd B B Pd Pd Pd Pd B B Pd Pd", "substrate_atoms": 84, "positions_from_the_learned_potential_A": [[-0.88, 1.88, 7.6], [-0.89, 5.88, 8.98], [-0.89, 1.48, 9.11], [-2.66, 1.51, 9.72], [-0.89, 3.38, 9.85], [-0.89, 4.91, 10.4], [-2.66, 5.21, 10.87], [-0.89, 0.82, 11.35], [-2.67, 1.13, 11.79], [-2.66, 2.66, 12.32], [-0.89, 4.53, 12.49], [-2.66, 4.57, 13.1], [-2.66, 0.15, 13.22], [-0.89, 1.95, 14.59], [-2.66, 4.15, 14.6], [-0.89, 5.95, 15.98], [-0.89, 1.55, 16.12], [-2.66, 1.56, 16.72], [-0.89, 3.43, 16.87], [-0.89, 4.97, 17.4], [-2.66, 5.29, 17.88], [-0.89, 0.85, 18.32], [-2.66, 1.16, 18.79], [-2.66, 2.71, 19.32], [-0.89, 4.58, 19.48], [-2.66, 4.58, 20.08], [-2.66, 0.19, 20.22], [-0.89, 1.99, 21.59], [-2.66, 4.18, 21.6], [-0.87, 6.02, 23.0], [-0.89, 1.63, 23.1], [-2.65, 1.63, 23.73], [-0.89, 3.5, 23.87], [-0.89, 5.04, 24.39], [-2.65, 5.34, 24.88], [-0.88, 0.95, 25.38], [-2.66, 1.28, 25.76], [-2.65, 2.8, 26.33], [-0.89, 4.68, 26.5], [-2.69, 4.74, 27.04], [-2.67, 0.29, 27.24], [-2.77, 4.26, 28.58], [-4.43, 1.88, 7.6], [-4.44, 5.88, 8.98], [-4.43, 1.48, 9.11], [-6.21, 1.51, 9.72], [-4.44, 3.38, 9.85], [-4.44, 4.91, 10.4], [-6.21, 5.21, 10.87], [-4.44, 0.82, 11.35], [-6.21, 1.13, 11.79], [-6.21, 2.66, 12.32], [-4.44, 4.53, 12.49], [-6.21, 4.57, 13.1], [-6.21, 0.15, 13.22], [-4.44, 1.95, 14.59], [-6.21, 4.15, 14.6], [-4.44, 5.95, 15.98], [-4.44, 1.55, 16.12], [-6.21, 1.56, 16.72], [-4.44, 3.43, 16.87], [-4.44, 4.97, 17.4], [-6.21, 5.29, 17.88], [-4.44, 0.85, 18.32], [-6.21, 1.16, 18.79], [-6.21, 2.71, 19.32], [-4.44, 4.58, 19.48], [-6.21, 4.58, 20.08], [-6.21, 0.19, 20.22], [-4.44, 1.99, 21.59], [-6.21, 4.18, 21.6], [-4.44, 6.02, 23.0], [-4.43, 1.63, 23.1], [-6.21, 1.64, 23.73], [-4.43, 3.5, 23.86], [-4.42, 5.03, 24.39], [-6.21, 5.32, 24.91], [-4.43, 0.96, 25.37], [-6.21, 1.3, 25.72], [-6.21, 2.81, 26.29], [-4.43, 4.68, 26.43], [-6.23, 4.79, 26.98], [-6.19, 0.3, 27.26], [-6.1, 4.21, 28.52], [-2.18, 5.83, 42.8], [-4.52, 1.14, 41.78], [-5.91, 5.83, 41.57], [-2.34, 1.14, 41.51], [-0.16, 1.15, 41.28], [-2.56, 5.83, 40.09], [-5.39, 5.84, 39.47], [-0.65, 1.15, 38.4], [-2.05, 5.83, 38.07], [-5.6, 1.16, 38.08], [-3.45, 1.14, 37.78], [-5.82, 5.85, 36.69], [-1.53, 5.83, 36.02], [-3.91, 1.15, 34.98], [-5.3, 5.84, 34.65], [-1.76, 1.15, 34.63], [-6.71, 1.15, 34.31], [-2.0, 5.82, 33.26], [-4.77, 5.86, 32.62], [-0.08, 1.14, 31.44], [-1.43, 5.83, 31.2], [-4.98, 1.15, 31.14], [-2.81, 1.14, 30.9], [-5.26, 5.8, 29.93], [-2.18, 2.71, 42.8], [-4.52, 4.27, 41.78], [-5.91, 2.71, 41.57], [-2.34, 4.27, 41.51], [-0.16, 4.27, 41.28], [-2.56, 2.71, 40.09], [-5.39, 2.72, 39.47], [-0.65, 4.27, 38.4], [-2.05, 2.71, 38.07], [-5.6, 4.28, 38.08], [-3.45, 4.27, 37.78], [-5.82, 2.72, 36.69], [-1.53, 2.71, 36.02], [-3.91, 4.28, 34.99], [-5.3, 2.71, 34.64], [-1.76, 4.27, 34.64], [-6.69, 4.28, 34.35], [-1.99, 2.72, 33.25], [-4.76, 2.69, 32.62], [-0.09, 4.27, 31.55], [-1.42, 2.7, 31.19], [-4.98, 4.28, 31.28], [-2.77, 4.27, 30.84], [-5.29, 2.75, 29.94]], "relaxed_positions_A": [[-0.88, 1.88, 7.6], [-0.89, 5.88, 8.98], [-0.89, 1.48, 9.11], [-2.66, 1.51, 9.72], [-0.89, 3.38, 9.85], [-0.89, 4.91, 10.4], [-2.66, 5.21, 10.87], [-0.89, 0.82, 11.35], [-2.67, 1.13, 11.79], [-2.66, 2.66, 12.32], [-0.89, 4.53, 12.49], [-2.66, 4.57, 13.1], [-2.66, 0.15, 13.22], [-0.89, 1.95, 14.59], [-2.66, 4.15, 14.6], [-0.89, 5.95, 15.98], [-0.89, 1.55, 16.12], [-2.66, 1.56, 16.72], [-0.89, 3.43, 16.87], [-0.89, 4.97, 17.4], [-2.66, 5.29, 17.88], [-0.89, 0.85, 18.32], [-2.66, 1.16, 18.79], [-2.66, 2.71, 19.32], [-0.89, 4.58, 19.48], [-2.66, 4.58, 20.08], [-2.66, 0.19, 20.22], [-0.89, 1.99, 21.59], [-2.66, 4.18, 21.6], [-0.87, 6.01, 22.99], [-0.89, 1.64, 23.11], [-2.66, 1.61, 23.72], [-0.89, 3.49, 23.86], [-0.89, 5.04, 24.39], [-2.66, 5.34, 24.88], [-0.88, 0.92, 25.35], [-2.66, 1.25, 25.78], [-2.66, 2.78, 26.35], [-0.89, 4.67, 26.49], [-2.68, 4.68, 27.05], [-2.68, 0.26, 27.23], [-2.76, 4.26, 28.6], [-4.43, 1.88, 7.6], [-4.44, 5.88, 8.98], [-4.43, 1.48, 9.11], [-6.21, 1.51, 9.72], [-4.44, 3.38, 9.85], [-4.44, 4.91, 10.4], [-6.21, 5.21, 10.87], [-4.44, 0.82, 11.35], [-6.21, 1.13, 11.79], [-6.21, 2.66, 12.32], [-4.44, 4.53, 12.49], [-6.21, 4.57, 13.1], [-6.21, 0.15, 13.22], [-4.44, 1.95, 14.59], [-6.21, 4.15, 14.6], [-4.44, 5.95, 15.98], [-4.44, 1.55, 16.12], [-6.21, 1.56, 16.72], [-4.44, 3.43, 16.87], [-4.44, 4.97, 17.4], [-6.21, 5.29, 17.88], [-4.44, 0.85, 18.32], [-6.21, 1.16, 18.79], [-6.21, 2.71, 19.32], [-4.44, 4.58, 19.48], [-6.21, 4.58, 20.08], [-6.21, 0.19, 20.22], [-4.44, 1.99, 21.59], [-6.21, 4.18, 21.6], [-4.45, 6.01, 22.99], [-4.43, 1.63, 23.11], [-6.21, 1.62, 23.73], [-4.43, 3.49, 23.85], [-4.42, 5.03, 24.39], [-6.21, 5.32, 24.92], [-4.43, 0.93, 25.34], [-6.21, 1.26, 25.75], [-6.21, 2.78, 26.31], [-4.43, 4.67, 26.43], [-6.22, 4.72, 26.97], [-6.18, 0.27, 27.25], [-6.11, 4.19, 28.53], [-2.07, 5.83, 42.81], [-4.41, 1.14, 41.79], [-5.8, 5.83, 41.58], [-2.23, 1.14, 41.52], [-0.05, 1.14, 41.29], [-2.45, 5.83, 40.1], [-5.28, 5.84, 39.48], [-0.55, 1.14, 38.41], [-1.94, 5.83, 38.08], [-5.49, 1.16, 38.09], [-3.34, 1.14, 37.79], [-5.71, 5.84, 36.7], [-1.42, 5.83, 36.03], [-3.83, 1.15, 34.94], [-5.24, 5.84, 34.66], [-1.69, 1.14, 34.65], [-6.65, 1.15, 34.34], [-1.94, 5.82, 33.28], [-4.83, 5.85, 32.61], [-0.13, 1.14, 31.45], [-1.49, 5.84, 31.2], [-5.05, 1.14, 31.16], [-2.89, 1.14, 31.01], [-5.32, 5.79, 29.92], [-2.07, 2.7, 42.81], [-4.41, 4.26, 41.79], [-5.8, 2.7, 41.58], [-2.23, 4.26, 41.52], [-0.05, 4.27, 41.29], [-2.45, 2.7, 40.1], [-5.28, 2.71, 39.48], [-0.55, 4.27, 38.41], [-1.94, 2.7, 38.08], [-5.49, 4.28, 38.09], [-3.34, 4.26, 37.79], [-5.71, 2.72, 36.7], [-1.42, 2.7, 36.03], [-3.84, 4.27, 34.96], [-5.25, 2.71, 34.66], [-1.7, 4.27, 34.66], [-6.64, 4.27, 34.38], [-1.94, 2.72, 33.28], [-4.82, 2.69, 32.61], [-0.14, 4.27, 31.56], [-1.48, 2.7, 31.21], [-5.03, 4.27, 31.28], [-2.85, 4.27, 30.9], [-5.35, 2.74, 29.94]], "largest_force_eV_per_A": 0.049}, "notes_on_the_results": {"warnings": ["The Fermi level has reached r²SCAN's own conduction band, whose carriers hold it back, so the barriers are less sure. The edges are read just behind the relaxed atoms."]}, "run_times": ["structure search with the learned potential PET-MAD and D3 (132 atoms): 243 s on 16 vCPUs (Intel Xeon).", "r²SCAN+rVV10 potentials and edges of a bulk crystal in our DFT code (14 atoms): 6 s on 16 vCPUs (AMD EPYC).", "HSE06 band edges of a bulk crystal in our DFT code (14 atoms): 11 s on 16 vCPUs (AMD EPYC).", "r²SCAN+rVV10 relaxation of a slab in our DFT code, 3 runs (48 to 132 atoms): 63 to 400 s each on 16 vCPUs (AMD EPYC, Intel Xeon).", "r²SCAN+rVV10 single point of a slab in our DFT code, 3 runs (48 to 132 atoms): 83 to 479 s each on 16 vCPUs (Intel Xeon)."]}